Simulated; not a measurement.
{"property": "nucleation of a metal on a surface: a small cluster, flat against heaped", "metal": "Ir", "atoms": 2, "substrate": "β-Si₃N₄(10-10) with 4.5 NH₂ and 4.5 NH per nm²", "series": ["Ir clusters on β-Si₃N₄(10-10) with 4.5 NH₂ and 4.5 NH per nm², by the number of atoms", "Clusters of 2 atoms on β-Si₃N₄(10-10) with 4.5 NH₂ and 4.5 NH per nm², by the metal", "Clusters of 2 Ir atoms, by the substrate"], "slab": "The slab was cut from the bulk crystal, with six planes of Si. Its lowest layers are held at the bulk's places, and their cut bonds are capped with H. Its top was annealed with the learned potential PET-MAD-S 1.6, and r²SCAN+rVV10 then chose among several forms. Its cell has 120 atoms.", "method": "Plane-wave PAW DFT, with a dipole correction, a 2×2 k-mesh and 0.03 eV of Gaussian smearing, from which the energies are extrapolated to none. r²SCAN+rVV10 (cutoff 570 eV) chose the structures. PBEsol (510 eV) and rev-vdW-DF2 (510 eV) relaxed those again wherever they give a value, with no wider search. All are on r²SCAN+rVV10's lattice. HSE06+D3(BJ) (510 eV) gives single points on r²SCAN+rVV10's structures. In the DFT code each final energy had a search for lower electronic states with collinear spins, which doesn't try every magnetic order. There is no spin–orbit, zero-point or thermal term, and no vibrations were calculated. The free atom is in each method's lowest state, which needn't be the real atom's.", "search": "The learned potentials PET-MAD-S v1.6.0 and PET-OMat-S v1.0.0 (with D3) and a third one relaxed 406 random, grown and altered starts, some of them as deep as the lone adatom, and any that split or came within 4.3 Å of its periodic image was dropped. r²SCAN+rVV10 at 450 eV on a 1×1 k-mesh shifted off Γ began to relax 21 of their low structures, and went on with 9, of which 5 had the full settings. A potential also chose some of the relaxations' steps, but every structure here ends on DFT's own forces (at most 0.06 eV/Å, or 0.08 in the other relaxed methods).", "definitions": "A cluster is heaped if an atom sits on top of others, or stands over 1.2 Å above one and clearly further from the slab, so an upright one counts. Any other is called flat, and can be tilted, puckered or even three-dimensional. Either may be a saddle. One under which a bond of the slab has parted counts apart, as reacted. Reactions, alloying and defects weren't searched for. But for their difference, the energies are of the lower of flat and heaped, and a positive binding is a gain.", "known_errors": "This method missed our own marks against measurements. In r²SCAN+rVV10, dimers' binding on metals had a median error of 47% (0.09 eV; always guessing the measured median gives 34%), too strong in 6 of 14, with the right sign in 10 of 11 changes over 0.1 eV. Lone atoms' binding, nearly all on metals, had a median error of 26% (0.53 eV; always guessing the measured median gives 15%), too strong in 21 of 26, with the right sign in 48 of 62 changes over 0.1 eV. Whether the flat cluster of six is the lower gave the observed wetting in 50 of 59 pairs, and wrongly said 'wets' in 9 and 'does not wet' in 0, while guessing that metals alone are wetted gets 50. No nitride, silica or passivated face was among these. A search of twice the effort from another seed, on 25 random pairs of this sort, ended over 0.1 eV lower for 8 of 129 structures and as much higher for 1 (by at most 1.2 eV, or 11% of that one's binding against free atoms). It found 6 forms that the first hadn't, and missed 3. With a denser mesh (and a metal one layer thicker) or a wider sheet, the binding per atom of 12 clusters of four against free atoms moved by at most 0.09 eV (2%). Heaped less flat moved by at most 0.11 eV (10% of its mean size), but for one case whose new search missed the lowest heap, by 2.0 eV.", "doubts": ["Some of these results are doubtful; see the notes after them."], "energies_eV": {"heaped less flat, for the whole cluster (positive if flat is lower)": {"r²SCAN+rVV10": 0.14, "PBEsol": 0.13, "rev-vdW-DF2": 0.15, "HSE06+D3(BJ)": 0.11}, "binding per atom, against lone adatoms": {"r²SCAN+rVV10": 0.97, "PBEsol": 0.7, "rev-vdW-DF2": 1.08, "HSE06+D3(BJ)": 0.72}, "binding of the last atom, against a lone adatom": {"r²SCAN+rVV10": 1.95, "PBEsol": 1.41, "rev-vdW-DF2": 2.16, "HSE06+D3(BJ)": 1.44}, "energy per atom over the bulk metal": {"r²SCAN+rVV10": 4.11, "PBEsol": 4.22, "rev-vdW-DF2": 3.92}, "binding per atom, against free atoms": {"r²SCAN+rVV10": 3.47, "PBEsol": 4.16, "rev-vdW-DF2": 3.79, "HSE06+D3(BJ)": 3.21}}, "agreement_on_the_sign": {"heaped less flat, for the whole cluster (positive if flat is lower)": "all 4 methods agree", "binding per atom, against lone adatoms": "all 4 methods agree"}, "reacted_over_the_lowest_intact_in_r²SCAN+rVV10_eV": -1.01, "structures_in_r²SCAN+rVV10": {"surface_cell_ang": [[11.56, 0.0], [-1.57, 11.45]], "flat": {"shape": "a line", "raised_atoms": 0, "distances_between_neighbours_ang": [2.26], "each_atom's_nearest_in_the_slab_ang": ["H 2.35", "N 2.07, N 2.15"], "heights_over_the_clean_slab's_highest_atom_but_H_ang": [1.0, 0.5], "largest_move_of_a_slab_atom_but_H_ang": 0.26, "bader_charge_e": -0.28, "atoms'_Hirshfeld_moments_muB": [1.3, 0.6], "moment_of_the_cell_muB": 2.0, "highest_filled_and_lowest_empty_level_on_the_mesh_from_the_vacuum_eV": [-3.64, -2.92], "binding_within_the_cluster_lifted_off_and_frozen_eV": 4.03, "binding_of_that_frozen_cluster_to_the_slab_eV": 2.9, "distance_to_its_periodic_image_ang": 9.8, "atoms_from_its_middle_ang": ["Ir -0.46 -1.00 0.25", "Ir 0.46 1.00 -0.25"], "nearest_slab_atoms_ang": ["N 2.45 1.34 -0.74", "N 0.32 3.09 -0.74", "H -1.07 -0.81 -2.01", "H 3.02 0.55 -0.42", "H 2.83 2.17 -0.28", "H -0.59 3.47 -0.43", "H 1.02 3.64 -0.24", "H 0.73 -2.36 -2.06", "Si 2.61 1.45 -2.53", "Si 0.42 3.34 -2.51", "N 1.59 0.28 -3.23", "H -1.71 -4.02 -0.23", "N -1.14 -0.60 -3.02", "N -0.64 2.20 -3.21"]}, "heaped": {"shape": "a line", "raised_atoms": 1, "distances_between_neighbours_ang": [2.25], "each_atom's_nearest_in_the_slab_ang": ["N 2.11, N 2.19", "H 2.59"], "heights_over_the_clean_slab's_highest_atom_but_H_ang": [-0.63, 1.51], "largest_move_of_a_slab_atom_but_H_ang": 0.32, "bader_charge_e": -0.28, "atoms'_Hirshfeld_moments_muB": [0.6, 1.4], "moment_of_the_cell_muB": 2.0, "highest_filled_and_lowest_empty_level_on_the_mesh_from_the_vacuum_eV": [-3.7, -2.99], "binding_within_the_cluster_lifted_off_and_frozen_eV": 4.06, "binding_of_that_frozen_cluster_to_the_slab_eV": 2.73, "distance_to_its_periodic_image_ang": 11.1, "atoms_from_its_middle_ang": ["Ir 0.33 0.01 -1.07", "Ir -0.33 -0.01 1.07"], "nearest_slab_atoms_ang": ["N -0.57 1.06 -2.66", "N 1.58 -0.83 -2.66", "H -1.28 1.60 -2.15", "H 2.20 -1.44 -2.11", "H -1.27 -2.20 0.07", "H 2.12 2.01 -0.28", "H -3.12 -0.60 0.04", "Si -1.52 -0.03 -3.70", "N 2.11 1.95 -2.97", "Si 0.48 2.32 -3.36", "Si 0.66 -1.94 -3.70", "Si 2.66 0.39 -3.37", "N -2.44 -1.07 -2.70"]}, "reacted": {"shape": "a line", "distances_between_neighbours_ang": [2.27], "each_atom's_nearest_in_the_slab_ang": ["N 2.01", "N 1.98, N 2.16"], "heights_over_the_clean_slab's_highest_atom_but_H_ang": [0.44, 0.68], "slab_bonds_parted": {"N–Si": 1}, "largest_move_of_a_slab_atom_but_H_ang": 2.75, "bader_charge_e": -0.33, "atoms'_Hirshfeld_moments_muB": [0.0, 0.0], "moment_of_the_cell_muB": 0.0, "highest_filled_and_lowest_empty_level_on_the_mesh_from_the_vacuum_eV": [-3.71, -2.49], "distance_to_its_periodic_image_ang": 9.4, "atoms_from_its_middle_ang": ["Ir -1.09 0.28 -0.12", "Ir 1.09 -0.28 0.12"], "nearest_slab_atoms_ang": ["N 2.29 -0.33 1.69", "N -1.50 2.21 -0.53", "N 2.77 -1.47 -0.56", "Si 0.79 0.38 -2.10", "H -0.78 2.76 -0.05", "H 1.89 0.16 2.48", "H 3.55 -1.01 -0.09", "H 2.64 -1.23 2.01", "H -2.41 2.61 -0.22", "H 2.75 -2.42 -0.20", "Si -1.36 2.32 -2.31", "N 2.43 0.09 -2.78", "N -0.21 -0.74 -3.05", "H -2.75 -1.91 -1.86", "N -2.44 1.16 -2.97", "Si 2.97 -1.45 -2.33", "N 0.28 1.99 -2.67"]}}, "states_in_HSE06+D3(BJ)": {"flat": {"moment_of_the_cell_muB": 2.0, "highest_filled_and_lowest_empty_level_on_the_mesh_from_the_vacuum_eV": [-4.04, -2.38]}, "heaped": {"moment_of_the_cell_muB": 2.0, "highest_filled_and_lowest_empty_level_on_the_mesh_from_the_vacuum_eV": [-4.16, -2.49]}, "clean slab": {"band_edges_from_the_vacuum_on_a_2x2_mesh_through_Gamma_eV": [-5.44, -0.76]}, "D3's_part_of_heaped_less_flat_which_can_jump_with_coordination_eV": -0.09}, "lone_adatom": {"binding_against_the_free_atom_eV": {"r²SCAN+rVV10": 2.49, "PBEsol": 3.45, "rev-vdW-DF2": 2.71, "HSE06+D3(BJ)": 2.5}, "in_r²SCAN+rVV10": {"each_atom's_nearest_in_the_slab_ang": ["N 2.12, N 2.14, H 2.20, N 2.31"], "heights_over_the_clean_slab's_highest_atom_but_H_ang": [-0.79], "largest_move_of_a_slab_atom_but_H_ang": 0.52, "bader_charge_e": -0.24, "atoms'_Hirshfeld_moments_muB": [0.8], "moment_of_the_cell_muB": 1.0, "highest_filled_and_lowest_empty_level_on_the_mesh_from_the_vacuum_eV": [-3.55, -1.52]}}, "free_atom's_unpaired_electrons": {"r²SCAN+rVV10": 3.0, "PBEsol": 3.0, "rev-vdW-DF2": 3.0, "HSE06+D3(BJ)": 3.0}, "bulk_metal_cohesive_energy_eV": {"r²SCAN+rVV10": 7.58, "PBEsol": 8.38, "rev-vdW-DF2": 7.71}, "clean_slab_in_r²SCAN+rVV10": {"band_edges_from_the_vacuum_on_a_2x2_mesh_through_Gamma_eV": [-4.8, -0.71]}, "notes_on_the_results": {"doubts": ["The lone adatom lies 0.8 Å below the slab's highest atom but H, and so in the surface or a hollow of it.", "Under the heaped cluster, a slab atom over 4.5 Å away moved by 0.9 Å, so its energy may include a change of the surface itself.", "An atom of the heaped cluster lies 0.6 Å below the slab's highest atom but H, and so in the surface or a hollow of it.", "The flat cluster rests on top of the surface's caps, 1.1 Å higher than the foot of the heaped one, which reaches between them, so heaped less flat isn't a preference of shape. Starts at the lone adatom's depth left no lower intact flat one, though a flat one between them may have been missed.", "With 1 and 2 Ir a reacted structure lies lower in r²SCAN+rVV10, so the intact ones that the energies use are only metastable."]}, "run_times": ["relaxations with a learned potential, and not DFT, 6 runs (121 to 122 atoms): 1 to 18 s each on one shared H100.", "search for a cluster's structures on the learned potential PET-MAD-S v1.6.0, 2 runs (121 to 122 atoms): 886 to 1,292 s each on 8 vCPUs (AMD EPYC).", "search for a cluster's structures on the learned potential PET-OMat-S v1.0.0, 2 runs (121 to 122 atoms): 669 to 979 s each on 8 vCPUs (AMD EPYC).", "r²SCAN+rVV10 points of a first look at a cluster, in the DFT code, 17 runs (121 to 122 atoms): 94 to 457 s each on 8 vCPUs (AMD EPYC, Intel Xeon).", "r²SCAN+rVV10 points of a first look at a cluster (first steps chosen on PET-MAD-S v1.6.0, corrected to them), in the DFT code, 9 runs (121 to 122 atoms): 128 to 425 s each on 8 vCPUs (AMD EPYC, Intel Xeon).", "r²SCAN+rVV10 points of a first look at a cluster (first steps chosen on PET-OMat-S v1.0.0, corrected to them), in the DFT code, 6 runs (121 to 122 atoms): 208 to 506 s each on 8 vCPUs (AMD EPYC, Intel Xeon).", "r²SCAN+rVV10 points that relax a cluster, in the DFT code, 7 runs (121 to 122 atoms): 31 to 351 s each on 8 vCPUs (AMD EPYC, Intel Xeon).", "r²SCAN+rVV10 points that relax a cluster (first steps chosen on PET-OMat-S v1.0.0, corrected to them), in the DFT code, 3 runs (121 to 122 atoms): 79 to 274 s each on 8 vCPUs (AMD EPYC, Intel Xeon).", "r²SCAN+rVV10 points that relax a cluster (first steps chosen on PET-MAD-S v1.6.0, corrected to them), in the DFT code, 4 runs (121 to 122 atoms): 152 to 217 s each on 8 vCPUs (AMD EPYC).", "r²SCAN+rVV10 points that relax a cluster, with the search for lower states, in the DFT code, 5 runs (121 to 122 atoms): 296 to 825 s each on 16 vCPUs (AMD EPYC, Intel Xeon).", "r²SCAN+rVV10 points that relax a cluster, with the search for lower states (first steps chosen on PET-OMat-S v1.0.0, corrected to them), in the DFT code, 2 runs (121 to 122 atoms): 289 to 373 s each on 16 vCPUs (AMD EPYC, Intel Xeon).", "search for a cluster's structures at the lone adatom's depth, on the learned potential PET-MAD-S v1.6.0 (122 atoms): 253 s on 16 vCPUs (AMD EPYC).", "search for a cluster's structures at the lone adatom's depth, on the learned potential PET-OMat-S v1.0.0 (122 atoms): 170 s on 16 vCPUs (Intel Xeon).", "PBEsol points that relax a cluster, with the search for lower states, in the DFT code, 2 runs (122 atoms): 306 to 638 s each on 16 vCPUs (AMD EPYC, Intel Xeon).", "rev-vdW-DF2 points that relax a cluster, with the search for lower states, in the DFT code, 2 runs (122 atoms): 244 to 532 s each on 16 vCPUs (AMD EPYC, Intel Xeon).", "HSE06+D3(BJ) single point of a cluster on its slab, with the search for lower states, in the DFT code, 3 runs (121 to 122 atoms): 33 to 133 s each on one H200.", "r²SCAN+rVV10 single points of a cluster lifted off its slab, with the search for lower states, in the DFT code, 2 runs (2 atoms): 147 to 149 s each on 8 vCPUs (AMD EPYC).", "r²SCAN+rVV10 relaxation of a clean slab (120 atoms): 208 s on 16 vCPUs (Intel Xeon).", "test of whether clusters break a slab's bonds, on the learned potential PET-MAD-S v1.6.0 (124 atoms): 1,001 s on 4 vCPUs (AMD EPYC).", "test of whether clusters break a slab's bonds, on the learned potential PET-OMat-S v1.0.0 (124 atoms): 585 s on 4 vCPUs (AMD EPYC).", "drawing of a cluster's random starts, 14 runs (121 to 126 atoms): 1 to 4 s each on 4 vCPUs (AMD EPYC, Intel Xeon).", "r²SCAN+rVV10 points that relax a cluster, with the search for lower states (first steps chosen on PET-MAD-S v1.6.0, corrected to them), in the DFT code (121 atoms): 527 s on 16 vCPUs (Intel Xeon).", "PBEsol relaxation of a clean slab, 2 runs (120 atoms): 81 to 234 s each on 16 vCPUs (Intel Xeon).", "PBEsol points that relax a cluster, with the search for lower states (first steps chosen on PET-MAD-S v1.6.0, corrected to them), in the DFT code (121 atoms): 155 s on 16 vCPUs (AMD EPYC).", "rev-vdW-DF2 relaxation of a clean slab, 2 runs (120 atoms): 147 to 148 s each on 16 vCPUs (AMD EPYC, Intel Xeon).", "rev-vdW-DF2 points that relax a cluster, with the search for lower states (first steps chosen on PET-MAD-S v1.6.0, corrected to them), in the DFT code (121 atoms): 590 s on 16 vCPUs (Intel Xeon).", "r²SCAN+rVV10 single point of a clean slab, with the search for lower states, in the DFT code (120 atoms): 206 s on 16 vCPUs (Intel Xeon).", "r²SCAN+rVV10 states of a free atom in the DFT code (1 atoms): 242 s on 8 vCPUs (AMD EPYC).", "r²SCAN+rVV10 relaxation of a bulk metal in the DFT code (1 atoms): 12 s on 8 vCPUs (AMD EPYC).", "r²SCAN+rVV10 single point of a clean slab, for its band edges, in the DFT code (120 atoms): 8 s on one H200.", "PBEsol single point of a clean slab, with the search for lower states, in the DFT code (120 atoms): 57 s on 16 vCPUs (AMD EPYC).", "PBEsol states of a free atom in the DFT code (1 atoms): 33 s on 8 vCPUs (AMD EPYC).", "PBEsol relaxation of a bulk metal in the DFT code (1 atoms): 8 s on 8 vCPUs (AMD EPYC).", "rev-vdW-DF2 single point of a clean slab, with the search for lower states, in the DFT code (120 atoms): 72 s on 16 vCPUs (AMD EPYC).", "rev-vdW-DF2 states of a free atom in the DFT code (1 atoms): 81 s on 8 vCPUs (AMD EPYC).", "rev-vdW-DF2 relaxation of a bulk metal in the DFT code (1 atoms): 10 s on 8 vCPUs (AMD EPYC).", "HSE06+D3(BJ) single point of a clean slab, with the search for lower states, in the DFT code (120 atoms): 41 s on one H200.", "HSE06+D3(BJ) states of a free atom in the DFT code (1 atoms): 86 s on 8 vCPUs (AMD EPYC).", "HSE06+D3(BJ) single point of a clean slab, for its band edges, in the DFT code (120 atoms): 10 s on one H200."]}